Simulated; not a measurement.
{"series": "Adsorption of SF6 on rutile SnO₂(110)", "what_changes": "how the surface is ended", "about": "These values are gathered from the members' own records, and the series may have further members that aren't given here. A pair of members is compared in the methods that have both. The methods disagree on it if two put it in opposite orders, each by more than any stated margin, and it's otherwise too close to tell if one is within that margin. Signs are counted likewise. A percentage is null where the mean size is within the margin. Agreement between methods doesn't show that they're right.", "quantities": [{"quantity": "adsorption energy, in eV", "methods_and_checks": ["Plane-wave PAW DFT, with one adsorbate in a periodic slab's cell. A learned potential proposed the poses, r²SCAN+rVV10 relaxed the best, and the other functionals took its lowest structure, which they relaxed again on metals and left as it was elsewhere, so another form may be lower in them. Each value is for the lowest structure found in which the adsorbate stays whole, counted from the clean slab and the free adsorbate, and is negative for binding. A member that reacted in every start, or in effect in its lowest structure, is missing. Reactions weren't searched for and no barrier was calculated, so a member with no remark on a lower product may be only metastable too. Members can also differ in their cell, as each one's coverage shows, and unlike surfaces in their slab's thickness and in how fully they're ended."], "members": [{"member": "bare rutile SnO₂(110)", "note": "0.8 per nm²; no bond to the surface; its class is unchecked against measurements", "r²SCAN+rVV10": -0.53, "rev-vdW-DF2": -0.33, "RPBE-D3": -0.25, "HSE06-D3": -0.45, "ωB97M-V": -0.55}, {"member": "fluorinated rutile SnO₂(110), with 4.7 terminal F and 4.7 bridging F per nm²", "note": "0.8 per nm²; no bond to the surface; its class is unchecked against measurements", "r²SCAN+rVV10": -0.31, "rev-vdW-DF2": -0.19, "RPBE-D3": -0.17, "HSE06-D3": -0.25, "ωB97M-V": -0.3}, {"member": "hydroxylated rutile SnO₂(110), with 4.7 terminal OH and 4.7 bridging OH per nm²", "note": "0.8 per nm²; no bond to the surface; its class is unchecked against measurements", "r²SCAN+rVV10": -0.31, "rev-vdW-DF2": -0.21, "RPBE-D3": -0.21, "HSE06-D3": -0.27, "ωB97M-V": -0.29}], "agreement": {"margin": 0.05, "all methods": {"on_each_member's_sign": {"agree": 3, "disagree": 0}, "on_each_pair's_order": {"agree": 1, "disagree": 0, "too_close_to_tell": 2}}, "rev-vdW-DF2 against r²SCAN+rVV10": {"on_each_member's_sign": {"agree": 3, "disagree": 0}, "on_each_pair's_order": {"agree": 2, "disagree": 0, "too_close_to_tell": 1}, "mean_difference": 0.14, "mean_absolute_difference_as_percent_of_the_mean_size": 36.5, "mean_absolute_difference_in_changes_between_members_as_percent_of_their_mean_size": 45.5}, "RPBE-D3 against r²SCAN+rVV10": {"on_each_member's_sign": {"agree": 3, "disagree": 0}, "on_each_pair's_order": {"agree": 1, "disagree": 0, "too_close_to_tell": 2}, "mean_difference": 0.173, "mean_absolute_difference_as_percent_of_the_mean_size": 45.2, "mean_absolute_difference_in_changes_between_members_as_percent_of_their_mean_size": 81.8}, "HSE06-D3 against r²SCAN+rVV10": {"on_each_member's_sign": {"agree": 3, "disagree": 0}, "on_each_pair's_order": {"agree": 2, "disagree": 0, "too_close_to_tell": 1}, "mean_difference": 0.06, "mean_absolute_difference_as_percent_of_the_mean_size": 15.7, "mean_absolute_difference_in_changes_between_members_as_percent_of_their_mean_size": 18.2}, "ωB97M-V against r²SCAN+rVV10": {"on_each_member's_sign": {"agree": 3, "disagree": 0}, "on_each_pair's_order": {"agree": 2, "disagree": 0, "too_close_to_tell": 1}, "mean_difference": 0.00333, "mean_absolute_difference_as_percent_of_the_mean_size": 4.3, "mean_absolute_difference_in_changes_between_members_as_percent_of_their_mean_size": 18.2}}}]}